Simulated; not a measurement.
{"series": "Ideal strengths of C40 VSi2", "what_changes": "the load", "about": "These values are gathered from the members' own records, and the series may have further members that aren't given here. A pair of members is compared in the methods that have both. The methods disagree on it if two put it in opposite orders, each by more than any stated margin, and it's otherwise too close to tell if one is within that margin. Signs are counted likewise. A percentage is null where the mean size is within the margin. Agreement between methods doesn't show that they're right.", "quantities": [{"quantity": "the peak stress, in GPa", "methods_and_checks": [{"for": ["tension along [0 0 0 1]", "tension along [1 0 -1 0]", "tension along [2 -1 -1 0]"], "about": "The ideal strength is the first peak of the true stress against the engineering strain, along a path that keeps the cell's periodicity and the symmetry that the load leaves. It is an upper bound for a crystal with no defects, and real ones usually fail far below it. Each functional followed its own path in VASP 6.6.1 (a patched build). On the cases calculated so far, the main method missed its check against published measurements, most of them taken from abstracts or at second hand: the limit in tension should be at least the strength of the best whiskers, nanowires and sheets, and was 2.4 times that at the median of 31 axes. But it was over 10% below in 5, mostly fcc metals along [1 1 0], whose measurements are themselves doubtful. Over all, the order was right in 84% of the pairs whose measurements differ by over 30%."}, {"for": ["shear on (0 0 0 1) along [-1 2 -1 0]", "shear on (0 0 0 1) along [0 1 -1 0]", "shear on (1 1 -2 1) along [-1 2 -1 -3]"], "about": "The ideal strength is the first peak of the true stress against the engineering strain, along a path that keeps the cell's periodicity and the symmetry that the load leaves. It is an upper bound for a crystal with no defects, and real ones usually fail far below it. Each functional followed its own path in VASP 6.6.1 (a patched build). On the cases calculated so far, the main method missed its check against published measurements, most of them taken from abstracts or at second hand: a crystal's lowest limit in shear differed from the stress at an indenter's first pop-in by 38% (1.9 GPa) at the median of 22 crystals, and was the higher in 12, and the order was right in 83% of the pairs whose measurements differ by over 30%."}], "members": [{"member": "tension along [0 0 0 1]", "note": "At the highest stress, r²SCAN has a state with moments of up to 0.81 μB that is 15.5 meV an atom lower. On the same structure its stress is about 35.6 GPa, against 37.8 without spin.", "r2SCAN": 37.8, "PBEsol": 37.8, "RPBE": 33.5}, {"member": "tension along [1 0 -1 0]", "r2SCAN": 26.7, "PBEsol": 26.7, "RPBE": 23.5}, {"member": "tension along [2 -1 -1 0]", "note": "At the highest stress, r²SCAN has a state with moments of up to 0.28 μB that is 1.0 meV an atom lower. On the same structure its stress is about 31.2 GPa, against 31.2 without spin.", "r2SCAN": 31.2, "PBEsol": 31.5, "RPBE": 27.5}, {"member": "shear on (0 0 0 1) along [-1 2 -1 0]", "r2SCAN": 23.9, "PBEsol": 22.9, "RPBE": 21.2}, {"member": "shear on (0 0 0 1) along [0 1 -1 0]", "r2SCAN": 24.6, "PBEsol": 23.4, "RPBE": 21.6}, {"member": "shear on (1 1 -2 1) along [-1 2 -1 -3]", "r2SCAN": 23.1, "PBEsol": 22.5, "RPBE": 20.1}], "agreement": {"margin": 0.2, "all methods": {"on_each_member's_sign": {"agree": 6, "disagree": 0}, "on_each_pair's_order": {"agree": 15, "disagree": 0}}, "PBEsol against r2SCAN": {"on_each_member's_sign": {"agree": 6, "disagree": 0}, "on_each_pair's_order": {"agree": 15, "disagree": 0}, "mean_difference": -0.417, "mean_absolute_difference_as_percent_of_the_mean_size": 1.9, "mean_absolute_difference_in_changes_between_members_as_percent_of_their_mean_size": 11.4}, "RPBE against r2SCAN": {"on_each_member's_sign": {"agree": 6, "disagree": 0}, "on_each_pair's_order": {"agree": 15, "disagree": 0}, "mean_difference": -3.32, "mean_absolute_difference_as_percent_of_the_mean_size": 11.9, "mean_absolute_difference_in_changes_between_members_as_percent_of_their_mean_size": 10.6}}}, {"quantity": "the strain at the peak, in per cent", "methods_and_checks": [{"for": ["tension along [0 0 0 1]", "tension along [1 0 -1 0]", "tension along [2 -1 -1 0]"], "about": "The ideal strength is the first peak of the true stress against the engineering strain, along a path that keeps the cell's periodicity and the symmetry that the load leaves. It is an upper bound for a crystal with no defects, and real ones usually fail far below it. Each functional followed its own path in VASP 6.6.1 (a patched build). On the cases calculated so far, the main method missed its check against published measurements, most of them taken from abstracts or at second hand: the limit in tension should be at least the strength of the best whiskers, nanowires and sheets, and was 2.4 times that at the median of 31 axes. But it was over 10% below in 5, mostly fcc metals along [1 1 0], whose measurements are themselves doubtful. Over all, the order was right in 84% of the pairs whose measurements differ by over 30%."}, {"for": ["shear on (0 0 0 1) along [-1 2 -1 0]", "shear on (0 0 0 1) along [0 1 -1 0]", "shear on (1 1 -2 1) along [-1 2 -1 -3]"], "about": "The ideal strength is the first peak of the true stress against the engineering strain, along a path that keeps the cell's periodicity and the symmetry that the load leaves. It is an upper bound for a crystal with no defects, and real ones usually fail far below it. Each functional followed its own path in VASP 6.6.1 (a patched build). On the cases calculated so far, the main method missed its check against published measurements, most of them taken from abstracts or at second hand: a crystal's lowest limit in shear differed from the stress at an indenter's first pop-in by 38% (1.9 GPa) at the median of 22 crystals, and was the higher in 12, and the order was right in 83% of the pairs whose measurements differ by over 30%."}], "members": [{"member": "tension along [0 0 0 1]", "note": "At the highest stress, r²SCAN has a state with moments of up to 0.81 μB that is 15.5 meV an atom lower. On the same structure its stress is about 35.6 GPa, against 37.8 without spin.", "r2SCAN": 20.0, "PBEsol": 20.0, "RPBE": 20.0}, {"member": "tension along [1 0 -1 0]", "r2SCAN": 15.0, "PBEsol": 16.2, "RPBE": 15.0}, {"member": "tension along [2 -1 -1 0]", "note": "At the highest stress, r²SCAN has a state with moments of up to 0.28 μB that is 1.0 meV an atom lower. On the same structure its stress is about 31.2 GPa, against 31.2 without spin.", "r2SCAN": 17.5, "PBEsol": 20.0, "RPBE": 17.5}, {"member": "shear on (0 0 0 1) along [-1 2 -1 0]", "r2SCAN": 20.1, "PBEsol": 20.0, "RPBE": 20.0}, {"member": "shear on (0 0 0 1) along [0 1 -1 0]", "r2SCAN": 21.0, "PBEsol": 21.0, "RPBE": 21.0}, {"member": "shear on (1 1 -2 1) along [-1 2 -1 -3]", "r2SCAN": 21.0, "PBEsol": 21.0, "RPBE": 21.0}], "agreement": {"margin": 2.0, "all methods": {"on_each_member's_sign": {"agree": 6, "disagree": 0}, "on_each_pair's_order": {"agree": 5, "disagree": 0, "too_close_to_tell": 10}}, "PBEsol against r2SCAN": {"on_each_member's_sign": {"agree": 6, "disagree": 0}, "on_each_pair's_order": {"agree": 5, "disagree": 0, "too_close_to_tell": 10}, "mean_difference": 0.6, "mean_absolute_difference_as_percent_of_the_mean_size": 3.3, "mean_absolute_difference_in_changes_between_members_as_percent_of_their_mean_size": 40.9}, "RPBE against r2SCAN": {"on_each_member's_sign": {"agree": 6, "disagree": 0}, "on_each_pair's_order": {"agree": 9, "disagree": 0, "too_close_to_tell": 6}, "mean_difference": -0.0167, "mean_absolute_difference_as_percent_of_the_mean_size": 0.1, "mean_absolute_difference_in_changes_between_members_as_percent_of_their_mean_size": 1.2}}}]}